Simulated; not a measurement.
{"formula": "Ca5Mo2N7", "space_group": "P-1", "property": "Bader charges", "method": {"name": "r²SCAN, with Bader's analysis of the density", "program": "our DFT code", "known_error": "In our tests on over 100 crystals, our DFT code's and VASP's mean charges of an element differed by 0.01 e in the median, and by about 0.3 e at most, in perchlorates, where our DFT code's match a calculation with all the electrons."}, "notes": ["Sites are numbered by element in the order of the structure's list, and are given only where an element's atoms differ by 0.05 e or more.", "A Bader charge is not an oxidation state: in a salt it's usually smaller, and in an alloy it also counts how the atoms share the space.", "Our own script averages the atoms' charges, and gives any maximum of the density on a bond between two like atoms of a non-metal or metalloid to those atoms.", "The remaining notes are on the crystal's structure and ground state.", "The gap in r²SCAN is typically 20 to 30% too narrow, by our tests."], "structure": {"cell": {"a": 6.145, "b": 8.923, "c": 8.942, "alpha": 63.99, "beta": 84.44, "gamma": 88.69}, "sites": [["Ca", "2i", 0.0974, 0.2081, 0.4298], ["Ca", "2i", 0.2065, 0.4211, 0.6431], ["Ca", "2i", 0.2446, 0.0168, 0.043], ["Ca", "2i", 0.3291, 0.6003, 0.1837], ["Ca", "2i", 0.4027, 0.8483, 0.7467], ["Mo", "2i", 0.0846, 0.3509, 0.0253], ["Mo", "2i", 0.3756, 0.7874, 0.4211], ["N", "2i", 0.0129, 0.5497, 0.8165], ["N", "2i", 0.0916, 0.8197, 0.9591], ["N", "2i", 0.134, 0.6756, 0.4015], ["N", "2i", 0.2619, 0.9516, 0.4759], ["N", "2i", 0.3685, 0.291, 0.0296], ["N", "2i", 0.4569, 0.1226, 0.7834], ["N", "2i", 0.457, 0.3579, 0.4117]], "relaxed_in": "r²SCAN", "starting_structure": "a guess, made by putting other elements into another crystal's structure, and relaxing or resizing it with learned potentials"}, "values": {"mean_charges_e": {"Ca": 1.5, "Mo": 1.93, "N": -1.62}, "charges_of_unlike_sites_e": {"Mo1": 1.78, "Mo2": 2.08, "N1": -1.59, "N2": -1.62, "N3": -1.65, "N4": -1.61, "N5": -1.58, "N6": -1.64, "N7": -1.66}, "mean_basin_volumes_Å3": {"Ca": 13.0, "Mo": 12.6, "N": 18.4}}, "ground_state": {"method": "r²SCAN", "program": "our DFT code", "energy_above_hull_meV_per_atom": 11, "magnetic_order": "none"}, "run_times": {"this_property": ["Our DFT code, r²SCAN single point with Bader charges (28 atoms, 96 k-points): 30 s on 16 vCPUs (AMD EPYC)."]}}